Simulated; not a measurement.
{"title": "Ordered monolayers of R–CH=CH₂ (R = undec-10-enyl) on Si(111), with one H on each top Si atom", "method": "Plane-wave PAW DFT in VASP 6.6.1, at 0 K with no vibrations. rev-vdW-DF2 relaxed the structures, and r²SCAN+rVV10, optB88-vdW and BEEF-vdW are single points on those. The three vdW-DFs use VASP's recommended PAW datasets at 500 eV, and r²SCAN+rVV10 harder ones at 600 eV. The single points have real-space projectors, a dipole correction and on a metal a finer mesh of k-points than the relaxations. Smearing is Gaussian, of 0.15 eV on a metal and otherwise 0.03, and energies are extrapolated to none. At each density, rigid molecules with extended chains were packed from random starts, the learned potential PET-MAD-S with D3 relaxed and varied the best of those, and DFT relaxed the lowest few. The free molecule is the lowest of up to four conformers, with its chain extended.", "known_errors": "This kind of calculation missed our marks against measured monolayers, each of which was compared at its measured density, or else at the one with the lowest energy per molecule. For 33 layers the change of work function was off by 0.5 to 0.6 eV (69 to 87%, by the functional), mostly too negative, which is about as poor as guessing one value. Only 8 of those were measured from a clean face, and there rev-vdW-DF2 was off by 0.4 eV (56%). The tilts of 22 were off by 23° (109%), mostly too large. The thicknesses of 13 were off by 18%, and the densities of 18 by 19%, both mostly too small. The energies are unchecked. A second, harder search of 55 random layers found a packing over 0.1 eV lower for 3 of them, by up to 0.3 eV (16%). It moved their changes of work function, which depend strongly on the packing, by about 0.14 eV (12%) on average, and by up to 1.6 eV. Finer k-points moved 16 layers' energies by at most 0.02 eV (0.3% on average). The layer is a perfect crystal with at most three molecules in its cell, on a flat face. So small a cell can space the heads unevenly, which overstates a layer's crowding. A real layer has disordered chains, domains and pinholes, and may rebuild the face, as thiolates do on Cu, Ag and Au by binding adatoms. The search started from the stated form of the head, with acidic protons free to move, so another form may be lower. No barrier to forming the layer, or to its falling apart, was calculated. The energies leave out the entropy that a gas loses on binding, and any solvent, so they don't by themselves say which density forms. ", "face": {"name": "Si(111), with one H on each top Si atom", "made": "The slab was cut from the bulk crystal, with 3 bilayers and an H-capped back. The lowest bilayer and its H are held. It keeps the lattice constants of r²SCAN+rVV10, and was relaxed again in each layer's own cell."}, "molecule": {"formula": "C₁₃H₂₄", "smiles": "C=CCCCCCCCCCC=C", "R": "undec-10-enyl"}, "equation": "Si–H* + R–CH=CH₂ → Si–CH₂CH₂R*", "notation": "* marks what is on the face, and a negative energy is downhill from the clean face and the gas. A tilt is from the face's normal, and the thickness runs from the clean face's highest atom to each molecule's highest, both other than H, and is averaged over the cell's molecules. The change of work function is that of the vacuum level over the face, against that under the slab. It leaves out band bending.", "layers": [{"molecules_per_nm²": 5.21, "area_per_molecule_Å²": 19.2, "molecules_in_the_cell": 2, "k_points": "2×5", "energy_of_the_equation_per_molecule_eV": {"rev-vdW-DF2": -2.21, "r²SCAN+rVV10": -2.33, "optB88-vdW": -2.6, "BEEF-vdW": -1.58}, "energy_per_area_in_rev-vdW-DF2_eV_per_nm²": -11.5, "change_of_work_function_eV": {"rev-vdW-DF2": -0.58, "r²SCAN+rVV10": -0.57, "optB88-vdW": -0.58, "BEEF-vdW": -0.58}, "tilt_of_each_tail_degrees": [31, 31], "thickness_Å": 14.9, "gauche_bonds_within_the_cell's_tails": 0, "each_molecule's_bonds_to_the_face_Å": ["C–Si 1.92", "C–Si 1.93"], "packings_relaxed_with_the_potential": 80, "DFT's_other_packings_above_it_eV_per_molecule": [0.02, 0.05]}, {"molecules_per_nm²": 3.91, "area_per_molecule_Å²": 25.6, "molecules_in_the_cell": 2, "k_points": "2×3", "energy_of_the_equation_per_molecule_eV": {"rev-vdW-DF2": -2.25, "r²SCAN+rVV10": -2.33, "optB88-vdW": -2.62, "BEEF-vdW": -1.86}, "energy_per_area_in_rev-vdW-DF2_eV_per_nm²": -8.8, "change_of_work_function_eV": {"rev-vdW-DF2": -0.5, "r²SCAN+rVV10": -0.48, "optB88-vdW": -0.5, "BEEF-vdW": -0.5}, "tilt_of_each_tail_degrees": [49, 48], "thickness_Å": 12.4, "gauche_bonds_within_the_cell's_tails": 0, "each_molecule's_bonds_to_the_face_Å": ["C–Si 1.91", "C–Si 1.92"], "packings_relaxed_with_the_potential": 80, "DFT's_other_packings_above_it_eV_per_molecule": [0.03, 0.03]}, {"molecules_per_nm²": 3.13, "area_per_molecule_Å²": 32.0, "molecules_in_the_cell": 2, "k_points": "2×3", "energy_of_the_equation_per_molecule_eV": {"rev-vdW-DF2": -2.16, "r²SCAN+rVV10": -2.21, "optB88-vdW": -2.51, "BEEF-vdW": -1.83}, "energy_per_area_in_rev-vdW-DF2_eV_per_nm²": -6.7, "change_of_work_function_eV": {"rev-vdW-DF2": -0.49, "r²SCAN+rVV10": -0.48, "optB88-vdW": -0.49, "BEEF-vdW": -0.49}, "tilt_of_each_tail_degrees": [59, 54], "thickness_Å": 10.6, "gauche_bonds_within_the_cell's_tails": 0, "each_molecule's_bonds_to_the_face_Å": ["C–Si 1.91", "C–Si 1.92"], "packings_relaxed_with_the_potential": 80, "DFT's_other_packings_above_it_eV_per_molecule": [0.02, 0.05]}], "between_the_densities": {"molecules_per_nm²_with_the_lowest_energy_per_molecule": {"rev-vdW-DF2": 3.91, "r²SCAN+rVV10": 3.91, "optB88-vdW": 3.91, "BEEF-vdW": 3.91}, "one_density_is_within_0.05_eV_of_the_lowest_in_every_method": true, "energy_of_each_added_molecule_eV": {"from 3.13 to 3.91 per nm²": {"rev-vdW-DF2": -2.6, "r²SCAN+rVV10": -2.8, "optB88-vdW": -3.1, "BEEF-vdW": -2.0}, "from 3.91 to 5.21 per nm²": {"rev-vdW-DF2": -2.1, "r²SCAN+rVV10": -2.3, "optB88-vdW": -2.5, "BEEF-vdW": -0.7}}, "note": "An added molecule's energy is a small difference between two layers, which magnifies their errors several times."}, "structure_of_one_layer": {"molecules_per_nm²": 3.91, "cell_Å": [[-3.844, 6.657, 0.0], [-5.766, -3.329, 0.0], [0.0, 0.0, 48.0]], "atoms_Å": ["Si -5.77 1.11 2.50 held", "H -5.77 1.11 1.00 held", "Si -1.92 3.33 3.28 held", "Si -3.84 -0.00 5.64", "Si -5.76 -1.11 6.44", "Si -1.90 -1.10 8.80", "Si -3.82 -2.23 9.54", "H -3.79 -2.25 11.05", "Si -3.84 -2.22 2.50 held", "H -3.84 -2.22 1.00 held", "Si 0.00 0.00 3.28 held", "Si -5.77 3.33 5.64", "Si -7.69 2.21 6.43", "Si -3.85 2.24 8.79", "Si -5.76 1.12 9.60", "Si -1.92 1.11 2.50 held", "H -1.92 1.11 1.00 held", "Si -3.84 0.00 3.28 held", "Si -0.00 0.00 5.64", "Si -1.92 -1.11 6.44", "Si -7.68 2.20 8.79", "Si -3.83 4.44 9.61", "Si -3.84 4.44 2.50 held", "H -3.84 4.44 1.00 held", "Si -5.77 3.33 3.28 held", "Si -1.92 3.32 5.64", "Si -3.85 2.22 6.43", "Si -5.74 -1.09 8.80", "Si -1.92 1.14 9.54", "H -1.92 1.17 11.05", "C -6.01 1.08 11.50", "C -4.90 0.51 12.39", "C -5.32 0.40 13.86", "C -6.47 -0.58 14.11", "C -6.93 -0.61 15.57", "C -8.15 -1.49 15.81", "C -8.61 -1.50 17.27", "C -9.85 -2.35 17.52", "C -10.29 -2.36 18.98", "C -11.54 -3.20 19.24", "C -12.01 -3.15 20.70", "C -13.29 -3.88 20.94", "C -13.52 -4.75 21.92", "H -6.28 2.10 11.84", "H -6.92 0.48 11.62", "H -4.60 -0.49 12.03", "H -3.99 1.14 12.32", "H -5.62 1.41 14.23", "H -4.45 0.10 14.47", "H -6.16 -1.59 13.79", "H -7.34 -0.31 13.48", "H -7.16 0.43 15.90", "H -6.09 -0.94 16.22", "H -7.93 -2.52 15.48", "H -8.98 -1.14 15.17", "H -8.80 -0.46 17.60", "H -7.78 -1.86 17.91", "H -9.66 -3.39 17.18", "H -10.68 -1.97 16.89", "H -9.46 -2.72 19.62", "H -10.49 -1.32 19.32", "H -12.36 -2.84 18.58", "H -11.35 -4.25 18.94", "H -12.15 -2.08 20.96", "H -11.22 -3.53 21.37", "H -14.10 -3.66 20.23", "H -14.49 -5.24 22.04", "H -12.74 -5.00 22.65", "C -3.99 4.25 11.51", "C -3.89 5.49 12.41", "C -4.17 5.18 13.89", "C -5.59 4.67 14.16", "C -5.85 4.37 15.63", "C -7.24 3.76 15.89", "C -7.52 3.48 17.37", "C -8.88 2.83 17.62", "C -9.18 2.62 19.10", "C -10.52 1.95 19.36", "C -10.84 1.81 20.86", "C -12.21 1.25 21.12", "C -12.50 0.29 22.00", "H -4.99 3.78 11.64", "H -3.27 3.48 11.84", "H -2.88 5.94 12.32", "H -4.60 6.26 12.06", "H -4.00 6.09 14.49", "H -3.44 4.43 14.25", "H -5.78 3.75 13.57", "H -6.33 5.42 13.80", "H -5.74 5.29 16.23", "H -5.08 3.67 16.01", "H -7.34 2.83 15.31", "H -8.01 4.45 15.49", "H -7.45 4.43 17.94", "H -6.72 2.83 17.78", "H -8.93 1.87 17.08", "H -9.67 3.46 17.17", "H -8.37 2.02 19.56", "H -9.16 3.59 19.63", "H -11.33 2.54 18.88", "H -10.55 0.95 18.88", "H -10.78 2.82 21.30", "H -10.08 1.19 21.36", "H -13.03 1.70 20.54", "H -13.52 -0.07 22.15", "H -11.71 -0.19 22.60"]}, "run_times": ["rev-vdW-DF2 relaxation of a molecule in VASP, with the learned potential PET-MAD-S choosing the steps, 3 runs (37 atoms): 361 to 1,337 s each on 32 vCPUs (AMD EPYC).", "single points of a molecule in VASP, in rev-vdW-DF2, optB88-vdW, BEEF-vdW (37 atoms): 416 s on 32 vCPUs (AMD EPYC).", "single points of a molecule in VASP, in r²SCAN+rVV10 (37 atoms): 429 s on 32 vCPUs (AMD EPYC).", "search over packings with the learned potential PET-MAD-S and D3, 3 runs (98 to 114 atoms): 389 to 1,490 s each on 32 vCPUs (AMD EPYC, Intel Xeon).", "rev-vdW-DF2 relaxation in VASP, with the learned potential PET-MAD-S choosing the steps, 9 runs (98 to 114 atoms): 205 to 844 s each on 32 vCPUs (AMD EPYC, Intel Xeon).", "rev-vdW-DF2 relaxation in VASP, with the learned potential PET-MAD-S choosing the steps, 6 runs (24 to 40 atoms): 111 to 478 s each on 16 vCPUs (AMD EPYC).", "single points in VASP, in rev-vdW-DF2, optB88-vdW, BEEF-vdW, 3 runs (98 to 114 atoms): 340 to 584 s each on 32 vCPUs (AMD EPYC, Intel Xeon).", "single points in VASP, in r²SCAN+rVV10, 6 runs (24 to 114 atoms): 152 to 688 s each on 32 vCPUs (AMD EPYC, Intel Xeon).", "single points in VASP, in rev-vdW-DF2, with spin, 3 runs (98 to 114 atoms): 246 to 409 s each on 32 vCPUs (AMD EPYC, Intel Xeon).", "rev-vdW-DF2 relaxation in VASP, with ASE's BFGS choosing the steps (24 atoms): 597 s on 16 vCPUs (Intel Xeon).", "single points in VASP, in rev-vdW-DF2, optB88-vdW, BEEF-vdW, 3 runs (24 to 40 atoms): 429 to 489 s each on 16 vCPUs (AMD EPYC, Intel Xeon)."]}